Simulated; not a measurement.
{"material": "amorphous Si₉₄Ta₆ oxide", "family": "silicate, aluminate and oxynitride glasses", "design": {"Al": 0, "Mg": 0, "Sr": 0, "La": 0, "Y": 0, "Sc": 0, "Ta": 6, "Ti": 0, "nitrogen": 0}, "nominal_atomic_percent": {"Si": 31.02, "Ta": 1.98, "O": 67.0}, "method": "One small cell of this glass, which a learned potential quenched from the melt. r²SCAN in the DFT code relaxed the atoms without spin, in a cell whose volume the potential had set, and HSE06 was run on the result. A gap lies between a cell's highest filled and lowest empty levels at Γ, so tail and defect states count. The formation energy is from the elements' crystals and O₂ and N₂ molecules, with no correction. The quench is many orders of magnitude faster than any real melt's, and the glass has no hydrogen or pores, so a deposited film may be denser or lighter. This composition may crystallise or unmix when it is really melted.", "check_against_measurements": "None of these values has been checked against measurements.", "atoms_in_the_cell": {"O": 55, "Si": 25, "Ta": 2}, "shows_crystalline_order": false, "formation_energy_ev_per_atom": -2.92, "r2scan_gap_ev": 4.929, "hse06_gap_ev": 6.141, "relaxation": {"converged": true, "steps": 6, "energy_change_ev": -0.105, "largest_force_left_ev_per_angstrom": 0.023}, "structure_from_the_learned_potential": {"cubic_cell_side_angstrom": 10.826, "positions_angstrom": {"O": [[9.549, 1.385, 10.428], [8.176, 5.695, 10.284], [2.544, 6.743, 4.193], [8.849, 3.571, 3.321], [7.088, 5.671, 1.809], [3.304, 0.056, 9.212], [0.043, 5.917, 4.301], [0.142, 3.306, 0.896], [0.467, 8.369, 4.787], [4.762, 5.356, 9.09], [6.835, 1.368, 9.693], [7.552, 8.069, 6.779], [1.479, 1.648, 10.444], [7.748, 2.182, 1.245], [1.625, 10.364, 3.732], [8.262, 7.876, 1.025], [6.712, 10.421, 7.703], [8.001, 10.275, 5.44], [1.235, 2.023, 3.569], [0.819, 0.093, 8.593], [6.406, 5.678, 7.009], [1.862, 5.587, 2.024], [4.952, 4.311, 0.689], [5.844, 8.852, 1.366], [1.479, 6.795, 6.564], [9.976, 1.612, 7.372], [9.898, 0.341, 3.853], [2.725, 9.023, 5.949], [4.466, 6.745, 0.441], [2.59, 8.382, 8.491], [7.825, 10.419, 0.464], [9.059, 3.669, 8.824], [0.597, 10.656, 6.098], [6.222, 3.514, 2.9], [2.746, 4.102, 3.973], [3.225, 9.023, 0.299], [2.529, 2.318, 8.207], [2.884, 2.229, 5.707], [4.553, 5.601, 2.9], [4.073, 6.815, 6.959], [0.232, 0.668, 1.62], [7.845, 9.648, 2.942], [4.212, 4.108, 6.936], [7.414, 2.107, 7.35], [8.915, 3.706, 6.237], [7.483, 1.336, 3.715], [2.492, 5.013, 10.478], [8.402, 5.99, 5.245], [10.745, 5.493, 9.713], [4.936, 1.62, 7.563], [9.909, 5.85, 1.402], [8.931, 6.123, 7.814], [9.348, 9.881, 7.634], [5.025, 8.799, 9.59], [0.488, 3.649, 5.338]], "Si": [[6.396, 1.139, 8.115], [2.037, 1.053, 9.074], [4.868, 5.49, 7.485], [7.893, 9.633, 6.905], [8.863, 2.75, 7.507], [5.713, 4.81, 2.057], [8.329, 10.798, 3.973], [2.965, 5.505, 3.236], [9.235, 5.261, 9.132], [7.448, 9.198, 1.444], [1.834, 2.999, 4.71], [4.088, 5.322, 10.552], [3.694, 2.574, 7.09], [4.732, 8.315, 0.332], [7.801, 6.465, 6.685], [3.449, 9.315, 9.503], [1.108, 6.902, 4.959], [1.409, 9.631, 5.165], [2.75, 7.741, 7.003], [0.097, 1.732, 0.419], [8.372, 6.258, 0.973], [7.975, 1.142, 0.015], [10.557, 0.122, 7.419], [7.583, 2.654, 2.791], [0.536, 0.633, 3.2]], "Ta": [[0.708, 5.05, 0.599], [9.63, 4.543, 4.747]]}}, "structure_relaxed_by_dft": {"cubic_cell_side_angstrom": 10.826, "positions_angstrom": {"O": [[9.571, 1.335, 10.402], [8.168, 5.752, 10.249], [2.523, 6.784, 4.12], [8.83, 3.599, 3.298], [7.06, 5.657, 1.771], [3.345, 0.013, 9.176], [0.054, 5.879, 4.3], [0.15, 3.282, 0.816], [0.437, 8.36, 4.771], [4.731, 5.476, 9.089], [6.854, 1.344, 9.697], [7.591, 8.089, 6.768], [1.518, 1.548, 10.471], [7.813, 2.181, 1.229], [1.607, 10.372, 3.726], [8.261, 7.867, 1.06], [6.683, 10.392, 7.716], [8.002, 10.325, 5.452], [1.26, 2.054, 3.608], [0.876, 0.089, 8.534], [6.423, 5.709, 7.042], [1.853, 5.393, 2.073], [4.928, 4.318, 0.638], [5.844, 8.877, 1.379], [1.495, 6.78, 6.518], [10.064, 1.692, 7.374], [9.89, 0.4, 3.865], [2.681, 9.034, 5.944], [4.472, 6.759, 0.505], [2.62, 8.34, 8.473], [7.831, 10.409, 0.485], [8.998, 3.689, 8.798], [0.543, 10.658, 6.05], [6.2, 3.485, 2.831], [2.738, 4.153, 4.169], [3.227, 9.021, 0.279], [2.598, 2.342, 8.305], [2.838, 2.228, 5.807], [4.535, 5.533, 2.909], [4.082, 6.824, 6.886], [0.219, 0.7, 1.655], [7.864, 9.654, 2.963], [4.247, 4.116, 6.976], [7.47, 2.018, 7.332], [8.827, 3.694, 6.197], [7.467, 1.349, 3.696], [2.469, 5.102, 10.468], [8.402, 5.998, 5.247], [10.734, 5.447, 9.695], [4.968, 1.629, 7.584], [9.884, 5.804, 1.376], [8.963, 6.13, 7.785], [9.328, 9.966, 7.653], [5.038, 8.746, 9.6], [0.412, 3.604, 5.389]], "Si": [[6.416, 1.117, 8.124], [2.086, 1.021, 9.075], [4.873, 5.533, 7.486], [7.895, 9.662, 6.911], [8.871, 2.756, 7.485], [5.683, 4.792, 2.013], [8.327, 0.001, 3.976], [2.952, 5.468, 3.275], [9.224, 5.27, 9.118], [7.448, 9.196, 1.475], [1.802, 3.009, 4.8], [4.069, 5.38, 10.552], [3.715, 2.591, 7.143], [4.733, 8.328, 0.353], [7.812, 6.486, 6.688], [3.475, 9.273, 9.485], [1.107, 6.902, 4.924], [1.375, 9.625, 5.143], [2.748, 7.734, 6.968], [0.113, 1.689, 0.399], [8.352, 6.252, 0.958], [7.995, 1.116, 0.016], [10.564, 0.163, 7.403], [7.58, 2.654, 2.762], [0.536, 0.67, 3.232]], "Ta": [[0.705, 5.037, 0.582], [9.609, 4.541, 4.753]]}}, "run_times": ["a learned potential's quench at 7 K/ps in LAMMPS, 4 melts to a run, 4 runs (400 atoms): 2,537 to 4,222 s each on 4 vCPUs (AMD EPYC).", "a learned potential's quench of 6 small cells in LAMMPS (79 atoms): 173 s on 4 vCPUs (AMD EPYC).", "r²SCAN relaxation, 6 runs (79 to 82 atoms): 18 to 71 s each on 16 vCPUs (AMD EPYC, Intel Xeon).", "r²SCAN single point, 6 runs (79 to 82 atoms): 4 to 13 s each on 16 vCPUs (AMD EPYC, Intel Xeon).", "HSE06 single point, 6 runs (79 to 82 atoms): 14 to 21 s each on 16 vCPUs (AMD EPYC)."]}